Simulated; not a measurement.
{"subject": "Segregation of Nb to the Σ7 (321)[-111] symmetric tilt boundary of Mo (bcc)", "series": ["Guests at the Σ7 (321)[-111] symmetric tilt boundary of Mo (bcc), in which the guest changes", "Nb at the grain boundaries of Mo (bcc), in which the boundary changes", "Nb at the Σ7 (321)[-111] symmetric tilt boundary of bcc metals, in which the host changes"], "method": "Plane-wave PAW r²SCAN, at a cutoff of 450 eV, with no spin–orbit coupling, zero-point energy or entropy. The periodic cell has 150 sites and one guest for every 0.93 nm² of the boundary, 9.3 Å from its images. Its size is fixed, and its second boundary, whose atoms are held, is 12.9 Å away. The learned potential PET-MAD proposed forms at the boundary from 24 starts. r²SCAN relaxed 7 of those forms, mostly the likeliest to be lowest. The perfect crystal, in a cell of 128 sites, was searched likewise. The starts had the guest both on sites and in holes, and an atom that it replaces goes to the perfect crystal. A guest beside a vacancy wasn't tried, and a large one may lie lower there. Relaxations ran to 0.015 eV/Å, looser than the program's default, on 4 k-points with a Gaussian smearing of 0.25 eV. Each energy is a single point on 26 k-points, at a smearing of 0.15 eV, with a search for lower electronic states, extrapolated to no smearing. In those the program solves a few k-points and interpolates to the rest, which isn't its default, and the search's trials take a coarser mesh. The other cells' meshes are about as dense. The other methods are such single points on r²SCAN's lowest structures, scaled to their own volume of Mo: PBEsol (300 eV, lengths × 0.9932) and RPBE (300 eV, lengths × 1.008). Neighbours are an element's atoms up to 1.25 times as far as its nearest. A segregation energy is a form's energy less that of the guest's lowest form in the perfect crystal, so a negative one means that the boundary binds it. Whether the guest would dissolve or precipitate isn't tested.", "known_errors": "In our tests on 14 cases in metals, twice the area moved the lowest segregation energy by 0.04 eV on average (6% of the mean size, and at most 0.20 eV), and the change in the work of separation by 0.05 eV on average (5% of the mean size, and at most 0.39 eV). Harder searches on other potentials found a form over 0.05 eV lower, in the bulk or at the boundary, in none of 40 random cases, and on the faces in 1 of 40.", "lab_check": "This sort missed its lab check, of segregation energies in metals. Differences between guests' enthalpies in one metal were off by 0.43 eV, or 139% of their measured size. The median of three of our higher-energy boundaries stood for a polycrystal. Ours is the lowest site's energy at 0 K, while a measurement is made hot, and averages over many sites.", "clean_boundary": {"method": "r²SCAN", "crystal": "bcc", "sigma": 7, "disorientation_deg": 38.21, "energy_J_m2": 1.988, "excess_volume_A": 0.24, "work_of_separation_J_m2": 4.53, "roomiest_hole_radius_A": 2.08, "roomiest_hole_radius_in_the_bulk_A": 1.76, "repeat_in_coincidence_cells": 1, "found_by": "A search of 2,444 trials on interatomic potentials, ranked by the learned PET-MAD, varied the grains' slide, the boundary's number of atoms and its repeat, at the crystal's composition. r²SCAN relaxed the lowest candidates, and this is the lowest of those that ended soundly, or the simplest that ties with it."}, "in_the_perfect_crystal": [{"form": "in place of Mo", "r²SCAN": {"site_without_the_guest": {"neighbours": "14 Mo at a mean 2.91 Å", "Voronoi_volume_A3": 15.6}, "guest_to_neighbours_A": {"Mo": [2.75, 2.75, 2.75, 2.75, 2.75, 2.75, 2.75, 2.75, 3.16, 3.16, 3.16, 3.16, 3.16, 3.16]}, "guest_Voronoi_volume_A3": 15.9, "largest_move_of_the_host_A": 0.02, "guest_Bader_charge_e": 0.69}}], "at_the_boundary": [{"form": "in place of Mo, 0.9 Å from the plane (the roomiest site)", "such_places_per_nm2": 5.38, "r²SCAN": {"site_without_the_guest": {"neighbours": "12 Mo at a mean 2.96 Å", "Voronoi_volume_A3": 18.0}, "guest_to_neighbours_A": {"Mo": [2.75, 2.75, 2.78, 2.82, 2.84, 2.99, 3.01, 3.09, 3.22, 3.22, 3.33, 3.36, 3.38]}, "guest_Voronoi_volume_A3": 18.7, "largest_move_of_the_host_A": 0.13, "guest_Bader_charge_e": 0.73, "segregation_energy_eV": -0.28}}, {"form": "in place of Mo, 2.3 Å from the plane", "such_places_per_nm2": 5.38, "r²SCAN": {"site_without_the_guest": {"neighbours": "12 Mo at a mean 2.91 Å", "Voronoi_volume_A3": 17.1}, "guest_to_neighbours_A": {"Mo": [2.68, 2.71, 2.75, 2.76, 2.77, 2.88, 2.9, 3.04, 3.14, 3.18, 3.27, 3.29]}, "guest_Voronoi_volume_A3": 17.7, "largest_move_of_the_host_A": 0.1, "guest_Bader_charge_e": 0.7, "segregation_energy_eV": -0.1}}, {"form": "in place of Mo, 3.6 Å from the plane", "such_places_per_nm2": 5.38, "r²SCAN": {"site_without_the_guest": {"neighbours": "14 Mo at a mean 2.92 Å", "Voronoi_volume_A3": 15.8}, "guest_to_neighbours_A": {"Mo": [2.67, 2.68, 2.75, 2.75, 2.77, 2.78, 2.78, 2.91, 3.1, 3.11, 3.17, 3.17, 3.19, 3.26]}, "guest_Voronoi_volume_A3": 16.1, "largest_move_of_the_host_A": 0.04, "guest_Bader_charge_e": 0.69, "segregation_energy_eV": 0.03}}, {"form": "in place of Mo, 0.8 Å from the plane", "such_places_per_nm2": 5.38, "r²SCAN": {"site_without_the_guest": {"neighbours": "13 Mo at a mean 2.92 Å", "Voronoi_volume_A3": 16.4}, "guest_to_neighbours_A": {"Mo": [2.72, 2.76, 2.78, 2.79, 2.81, 2.81, 2.83, 2.84, 3.14, 3.15, 3.17, 3.19, 3.28]}, "guest_Voronoi_volume_A3": 17.0, "largest_move_of_the_host_A": 0.08, "guest_Bader_charge_e": 0.63, "segregation_energy_eV": 0.05}}, {"form": "in place of Mo, 2.9 Å from the plane", "such_places_per_nm2": 5.38, "r²SCAN": {"site_without_the_guest": {"neighbours": "13 Mo at a mean 2.88 Å", "Voronoi_volume_A3": 15.5}, "guest_to_neighbours_A": {"Mo": [2.6, 2.69, 2.7, 2.75, 2.75, 2.76, 2.81, 2.92, 3.06, 3.11, 3.13, 3.16, 3.21]}, "guest_Voronoi_volume_A3": 15.9, "largest_move_of_the_host_A": 0.03, "guest_Bader_charge_e": 0.67, "segregation_energy_eV": 0.1}}, {"form": "in place of Mo, 2.0 Å from the plane", "such_places_per_nm2": 5.38, "r²SCAN": {"site_without_the_guest": {"neighbours": "13 Mo at a mean 2.88 Å", "Voronoi_volume_A3": 15.7}, "guest_to_neighbours_A": {"Mo": [2.68, 2.69, 2.75, 2.75, 2.75, 2.76, 2.82, 2.83, 3.06, 3.11, 3.16, 3.17, 3.23]}, "guest_Voronoi_volume_A3": 16.2, "largest_move_of_the_host_A": 0.06, "guest_Bader_charge_e": 0.66, "segregation_energy_eV": 0.11}}, {"form": "in place of Mo, 0.5 Å from the plane (the tightest site)", "such_places_per_nm2": 5.38, "r²SCAN": {"site_without_the_guest": {"neighbours": "11 Mo at a mean 2.80 Å", "Voronoi_volume_A3": 15.5}, "guest_to_neighbours_A": {"Mo": [2.52, 2.62, 2.72, 2.75, 2.75, 2.75, 2.84, 2.92, 3.07, 3.09, 3.1]}, "guest_Voronoi_volume_A3": 16.2, "largest_move_of_the_host_A": 0.1, "guest_Bader_charge_e": 0.54, "segregation_energy_eV": 0.32}}], "lowest_form": {"segregation_energy_eV": {"r²SCAN": -0.28, "PBEsol": -0.26, "RPBE": -0.24}, "agreement": "The methods agree on the sign. In r²SCAN, PBEsol and RPBE the boundary binds the guest. They span 0.04 eV, or 14% of the largest."}, "cohesion": {"method": "The cell is parted at the weakest cut that was found for the clean boundary (others may be as weak) by 13 Å of vacuum, with a dipole correction, and relaxed. The change in the work of separation is the guest's energy on the faces less that in its lowest form at the boundary (Rice and Wang's measure), so a positive one strengthens it and a negative one embrittles it. This is ideal brittle parting, with no plasticity, and it matters only as far as the guest gathers there. r²SCAN relaxed 3 of the potential's forms on the faces.", "lab_check": "This sort passed its lab check, of the sign of a guest's effect on cohesion in metals. Most of those measurements are loose, and the size of the change is unchecked.", "with_the_guest_in_its_lowest_form_on_or_just_under_either_face": {"form": "in place of Mo, 0.6 Å beneath the outermost plane of a face, though open to the vacuum", "r²SCAN": {"site_without_the_guest": {"neighbours": "10 Mo at a mean 2.85 Å"}, "guest_to_neighbours_A": {"Mo": [2.7, 2.72, 2.73, 2.76, 2.77, 2.81, 3.11, 3.13, 3.13, 3.19]}, "largest_move_of_the_host_A": 0.04, "guest_Bader_charge_e": 0.56, "change_in_work_function_eV": -0.01, "segregation_energy_eV": -0.14}, "change_in_work_of_separation_eV_per_guest": {"r²SCAN": 0.13, "PBEsol": 0.12, "RPBE": 0.14}, "at_this_coverage": {"r²SCAN": {"J_m2": 0.02, "percent_of_the_clean_work": 0.5}}, "agreement": "The methods agree on the sign. In r²SCAN, PBEsol and RPBE it raises the work of separation of the boundary. They span 0.02 eV, or 14% of the largest."}, "with_the_guest_left_where_that_cut_finds_it": "the same form"}, "structure": {"about": "The lowest form at the boundary, relaxed in r²SCAN, in Å, from the guest outwards. The boundary is normal to z.", "cell": [[7.276, 6.806, 0.0], [-6.367, 6.806, 0.0], [0.0, 0.0, 25.746]], "atoms": "Nb 0.00 0.00 0.00; Mo -0.97 2.56 -0.25; Mo -2.75 -0.03 0.08; Mo 2.78 -0.04 0.08; Mo 0.89 -2.37 1.23; Mo 0.92 -2.15 -1.61; Mo 0.90 1.94 2.09; Mo -0.94 -0.45 2.82; Mo 1.77 2.52 -0.26; Mo -1.82 -2.12 -1.60; Mo -1.83 -2.35 1.22; Mo -0.94 -0.17 -3.19; Mo 1.79 -0.45 2.81; Mo -1.83 1.94 2.08; Mo 0.85 2.23 -2.57; Mo 1.79 -0.17 -3.17; Mo -1.87 2.22 -2.57; Mo -0.06 -4.33 -0.27; Mo -3.69 2.49 -0.26; Mo 3.62 -2.36 1.23; Mo 3.64 -2.11 -1.58; Mo 3.62 1.94 2.08; Mo -0.01 4.46 1.24; Mo -3.66 -0.45 2.82; Mo 0.00 -2.89 3.72; Mo -0.01 1.47 4.56; Mo -3.67 -0.17 -3.18; Mo -0.03 -2.56 -4.14; Mo 3.57 2.24 -2.58; Mo 0.00 4.71 -1.58; Mo -2.78 -4.31 -0.26; Mo -4.55 -2.11 -1.58; Mo -4.56 -2.35 1.23; Mo -0.03 1.79 -4.98; Mo -0.98 -4.57 -2.59; Mo 4.52 -0.45 2.82; Mo -0.93 -4.87 2.08; Mo -4.56 1.94 2.08; Mo -5.44 -0.04 0.10; Mo 2.72 -2.89 3.72; Mo -2.73 -2.89 3.72; Mo 5.47 -0.04 0.09; Mo -0.92 3.92 3.73; Mo 2.72 1.47 4.56; Mo -2.74 1.48 4.56; Mo 4.51 -0.16 -3.18; Mo 0.89 -0.95 5.37; Mo 1.76 -4.57 -2.58; Mo 2.71 -2.56 -4.13; Mo -2.76 -2.55 -4.13; Mo 1.81 3.91 3.72; Mo -1.83 -0.95 5.37; Mo 0.87 -0.62 -5.78; Mo 2.69 1.79 -4.98; Mo -2.76 1.80 -4.98; Mo -0.94 4.25 -4.13; Mo -1.86 -0.62 -5.78; Mo 1.79 4.25 -4.13; Mo 3.62 -0.95 5.38; Mo 3.60 -0.62 -5.78; Mo -6.39 -0.44 2.82; Mo 0.90 -5.33 4.56; Mo -4.56 -0.95 5.38; Mo 0.87 -5.01 -4.99; Mo -6.40 -0.16 -3.18; Mo -0.92 -3.40 6.23; Mo 0.90 3.41 6.23; Mo -0.92 0.98 7.10; Mo -1.83 -5.33 4.56; Mo -1.86 -5.01 -4.99; Mo 1.81 -3.40 6.23; Mo -1.83 3.41 6.23; Mo -0.95 -3.04 -6.64; Mo 1.81 0.98 7.10; Mo -4.59 -0.62 -5.78; Mo 1.78 -3.04 -6.64; Mo -0.95 1.32 -7.50; Mo 0.87 3.76 -6.64; Mo 1.78 1.32 -7.50; Mo -1.86 3.76 -6.64; Mo -0.02 5.86 5.38; Mo 3.63 3.41 6.23; Mo -0.02 -1.44 7.88; Mo -3.65 0.98 7.10; Mo -3.68 -3.04 -6.64; Mo -0.05 -1.09 -8.32; Mo -3.68 1.32 -7.50; Mo 2.71 -1.44 7.88; Mo -0.04 6.19 -5.78; Mo -2.75 -1.44 7.89; Mo 4.54 0.98 7.10; Mo 2.68 -1.09 -8.32; Mo -2.78 -1.09 -8.32; Mo 4.51 1.32 -7.50; Mo -0.01 -5.83 7.10; Mo -0.02 2.90 8.75; Mo -0.04 -5.48 -7.50; Mo -0.93 5.37 7.88; Mo 2.70 2.90 8.75; Mo -2.75 2.90 8.75; Mo 0.89 -3.91 8.74; Mo -5.48 -1.44 7.88; Mo -0.05 3.28 -9.15; Mo -1.84 -3.91 8.75; Mo 0.88 0.51 9.72; Mo 0.86 -3.53 -9.15; Mo -1.85 0.51 9.72; Mo 5.41 -1.09 -8.32; Mo -1.87 -3.53 -9.15; Mo -5.51 -1.09 -8.32; Mo 2.68 3.28 -9.15; Mo -2.78 3.28 -9.15; Mo 0.88 0.84 -10.05; Mo -1.85 0.84 -10.05; Mo 3.61 0.51 9.72; Mo -0.90 -1.90 10.27; Mo 1.83 -1.90 10.27; Mo 3.61 0.85 -10.05; Mo -4.58 0.52 9.72; Mo -0.95 -1.54 -10.79; Mo 1.78 -1.54 -10.79; Mo -3.63 -1.90 10.27; Mo -4.58 0.85 -10.06; Mo 4.56 -1.90 10.27; Mo 0.92 4.90 10.27; Mo -3.68 -1.54 -10.79; Mo 6.33 0.51 9.72; Mo -0.97 2.48 11.31; Mo 1.76 2.48 11.31; Mo -0.94 -5.96 -10.05; Mo 4.51 -1.54 -10.79; Mo -0.95 2.78 -11.65; Mo 0.87 5.27 -10.79; Mo 1.78 2.78 -11.65; Mo -0.06 -4.32 11.31; Mo -3.70 2.48 11.31; Mo -0.04 -4.03 -11.65; Mo 4.48 2.48 11.31; Mo -3.68 2.78 -11.65; Mo -2.77 -4.03 -11.65; Mo -0.08 0.46 -12.75; Mo 0.90 -2.06 12.59; Mo -1.83 -2.06 12.59; Mo 2.65 0.46 -12.75; Mo -2.80 0.46 -12.75; Mo 3.63 -2.06 12.59; Mo -0.01 4.75 12.59; Mo -4.56 -2.06 12.59; Mo 5.38 0.46 -12.75; Mo -5.53 0.46 -12.75"}, "run_times": ["relaxations with the learned potential PET-MAD, which propose the guest's sites, 3 runs (128 to 150 atoms): 61 to 198 s each on 16 vCPUs (AMD EPYC).", "r²SCAN relaxation, 13 runs (128 to 150 atoms): 177 to 837 s each on 8 vCPUs (AMD EPYC, Intel Xeon).", "r²SCAN single point, with a search for lower electronic states, in the DFT code, 2 runs (128 atoms): 340 to 589 s each on 16 vCPUs (AMD EPYC).", "PBEsol stresses of the perfect crystal, for its lattice, in the DFT code (1 atoms): 5 s on 16 vCPUs (AMD EPYC).", "PBEsol single point, with a search for lower electronic states, in the DFT code, 4 runs (128 to 150 atoms): 22 to 25 s each on one H200.", "PBEsol single point, with a search for lower electronic states, in the DFT code, 2 runs (128 to 150 atoms): 144 to 531 s each on 16 vCPUs (AMD EPYC, Intel Xeon).", "RPBE stresses of the perfect crystal, for its lattice, in the DFT code (1 atoms): 4 s on 16 vCPUs (AMD EPYC).", "RPBE single point, with a search for lower electronic states, in the DFT code, 5 runs (128 to 150 atoms): 22 to 28 s each on one H200.", "RPBE single point, with a search for lower electronic states, in the DFT code (128 atoms): 100 s on 16 vCPUs (AMD EPYC).", "r²SCAN single point, with a search for lower electronic states, in the DFT code, 11 runs (150 atoms): 36 to 84 s each on one H200.", "r²SCAN relaxation (150 atoms): 15 s on one H200.", "r²SCAN relaxation, 4 runs (150 atoms): 335 to 491 s each on 16 vCPUs (AMD EPYC, Intel Xeon)."]}